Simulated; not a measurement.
{"material": "Pnma Ni₃B(011) on I4/mcm Ba₃SiO₅(112)", "family": "metals on semiconductors and insulators", "design": {"substrate": "Ba3SiO5", "film": "Ni3B", "fit": 1}, "method": "One abrupt interface between two stoichiometric slabs in vacuum, at 0 K, with the film strained to the substrate. Indices are on the axes of each space group's standard setting. Each crystal was relaxed beforehand in r²SCAN+rVV10 in VASP. The learned potential PET-MAD ranked its faces and endings, and with D3 chose the arrangement, and but for magnetic metals and some other magnets set the film's thinning and inner displacements and each slab's far face, which DFT holds as they are. r²SCAN+rVV10 in our DFT code (PAW, 480 eV, dipole correction) relaxed up to 6 Å on each side of the interface, and the same atoms of each slab alone, for up to three pairs of endings. The values are those of the pair with the highest work of separation less the cost of its two cuts, which is the potential's less what the bare slabs gain in DFT. Band edges are those of the unstrained bulk crystals in HSE06, plus any spin–orbit shift from r²SCAN in VASP, lined up by the atoms' potentials in each slab's middle, and followed to the interface along any field there.", "check_against_measurements": {"summary": "The barriers were compared with published measurements on 249 pairs, whatever face was measured and with a pair's two barriers related by its measured gap, and were 0.45 eV off for electrons and 0.53 for holes (root mean square), with the largest misses on wide gaps. Their differences between two substrates under one metal beat predicting none, though for electrons only narrowly without the gaps of over 5 eV, but those between two metals on one substrate didn't: they were 0.44 eV off against 0.38, though 70% of those measured at 0.2 eV or more had the right sign. The works were compared with those of 62 pairs, mostly from liquid drops on ceramics or glass and then raised by 28% (the median by which the solid metals' calculated surface energies exceed their liquids' measured surface tensions), and were 0.76 J/m² too high on average, most of all on nitrides, SiC and diamond, and their differences were worse than predicting none (1.04 against 0.54 J/m²). The dipole is unchecked. Where two metals' barriers were calculated to differ by 0.65 eV or more, the measured difference was typically a third of that, so a ranking of metals is the calculation's, and may not hold in real contacts. The 25 electron barriers that were calculated at 0.6 eV or less, with 1.5 eV or more for holes, were 0.5 eV too low on average. About a fifth of the library was added after this comparison: most of its magnets, ordered alloys and semimetals, every crystal of over 24 atoms, and those with Pr, Nd or a noble gas. Eleven electron barriers with those metals, seven of them Cr's, were then 0.77 eV off, or 0.43 without Cr on BN, which was 2.2 eV too low. Three more were stopped unfinished.", "properties": {"electron barrier": {"bar": "missed, with an error in a change of substrate of 0.63 eV, against a bar of 0.40 and 1.31 for predicting no change", "least_change_taken_as_resolved": "0.65 eV"}, "hole barrier": {"bar": "missed, with an error in a change of substrate of 0.80 eV, against a bar of 0.40 and 1.71 for predicting no change", "least_change_taken_as_resolved": "0.8 eV"}}, "failed": {"a barrier's change between two metals on one substrate": "an error of 0.44 eV, against a bar of 0.40 and 0.38 for predicting no change", "work of separation": "an error in a change of 1.04 J/m², against a bar of 0.45 and 0.54 for predicting no change"}}, "known_limit": "Against measurements of liquid metals on crystals with a gap, this method's works of separation did worse than predicting no change. They are those of ideal, clean faces, and can be many times the measured ones, above all on diamond, SiC and nitrides. Our DFT code often warns that a k-mesh, which is shifted off Γ, lacks the crystal's symmetry. For 107 bulk crystals with that warning, the HSE06 gaps were within 0.1 eV of VASP's. Its effect on the slabs is untested.", "warnings": ["Nothing tests how far the two crystals would react in time, or whether this interface could be grown. Other faces, endings or oxygen contents can give very different values."], "caution": "Some of these results are doubtful; see the notes after them.", "substrate": {"formula": "Ba3SiO5", "space_group": "I4/mcm", "lattice_lengths_A": [7.252, 7.252, 11.241], "face": "(112)", "cells_in_the_ending": 1, "outer_planes_before_relaxing": "Ba₂O, BaO₂ at 1.3 Å, O at 1.6 Å, Si₂O₂ at 1.9 Å (the cut goes through a plane of Ba₄O₂, and leaves it partly filled, with Ba₂O)", "on_the_relaxed_bare_face": "each element's outermost atom lies at a depth of 0.0 Å for Ba, 0.2 Å for O and 1.7 Å for Si", "hse06_gap_eV": 4.94, "r2scan_rvv10_gap_without_spin_orbit_coupling_eV": 3.93, "spin_orbit_coupling_included": true, "bare_ionisation_energy_eV": 3.23, "bare_electron_affinity_eV": -1.71}, "film": {"formula": "Ni3B", "space_group": "Pnma", "lattice_lengths_A": [5.139, 6.54, 4.328], "face": "(011)", "cells_in_the_ending": 1, "outer_planes_before_relaxing": "Ni₂, Ni₂ at 0.3 Å, B₂ at 0.7 Å, Ni₂ at 1.0 Å", "on_the_relaxed_bare_face": "each element's outermost atom lies at a depth of 0.0 Å for Ni and 0.5 Å for B", "note": "The lattice lengths are the unstrained crystal's, and the bare levels the strained film's.", "bare_work_function_eV": 4.93}, "fit": "2 cells of Ni₃B(011) on 1 of Ba₃SiO₅(112), with [01-1] along [11-1], in 78.0 Å² and 218 atoms; the film is strained by −0.2% and −3.0% in the plane and +1.9% along its normal", "values": {"electron_barrier_eV": 3.73, "hole_barrier_eV": 1.21, "work_of_separation_J_per_m2": 0.93, "shortest_distance_across_A": 1.86, "interface_dipole_eV": 2.92}, "standard_errors": {}, "definitions": {"electron_barrier_eV": "The substrate's conduction edge less the Fermi level.", "hole_barrier_eV": "The Fermi level less the substrate's valence edge.", "work_of_separation_J_per_m2": "The energy to part the interface into two relaxed slabs, with the film still strained.", "shortest_distance_across_A": "The shortest distance between an atom of the substrate and one of the film.", "interface_dipole_eV": "How far joining raises the film's levels against the substrate's, from where a common vacuum level puts them."}, "search": ["the learned potential PET-MAD, with D3's dispersion, relaxed 64 placings of 3 pairs of endings, and has a work of separation of 0.96 J/m² for this one", "Ba₃SiO₅ ends, before relaxing and in one cell of its face, in Ba₂O, BaO₂ at 1.3 Å, O at 1.6 Å, Si₂O₂ at 1.9 Å (the cut goes through a plane of Ba₄O₂, and leaves it partly filled, with Ba₂O)", "Ni₃B ends, before relaxing and in one cell of its face, in Ni₂, Ni₂ at 0.3 Å, B₂ at 0.7 Å, Ni₂ at 1.0 Å"], "other_endings": ["in the same DFT with Ni₃B ending in Ni, Ni at 0.9 Å, Ni₂ at 1.2 Å, B₂ at 1.6 Å (the cut goes through a plane of Ni₂, and leaves it partly filled, with Ni), which ranks 0.10 J/m² behind: electron barrier 3.63 eV, hole barrier 1.31 eV, dipole +2.64 eV and work of separation 1.09 J/m², with a bare work function of 4.57 eV for Ni₃B and Ni–O nearest across (its joined cell's furthest atom, of O, moved 0.64 Å)", "in the same DFT with Ni₃B ending in Ni₂, B₂ at 0.3 Å, Ni₂ at 0.7 Å, Ni₂ at 1.4 Å, which ranks 0.18 J/m² behind: electron barrier 3.75 eV, hole barrier 1.19 eV, dipole +2.53 eV and work of separation 1.02 J/m², with a bare work function of 4.57 eV for Ni₃B and Ni–O nearest across (its joined cell's furthest atom, of O, moved 0.97 Å)"], "bonding": "shortest distance across 1.86 Å (Ni–O, the film's atom first); contacts within 1.17 times their covalent radii and 0.7 Å of both atoms' shortest: Ni–O 2.6 per nm² at 1.86–1.91 Å, Ni–Ba 10.3 per nm² at 2.95–3.70 Å, B–Ba 2.6 per nm² at 3.16–3.20 Å", "structure": {"cell_A": [[7.608, 0.0, 0.0], [0.0, 10.256, 0.0], [0.0, 0.0, 48.0]], "symbols": "Ba Ba O O O Ba O Si Si O O O Ba O O O Ba Ba Ba Ba O O O Ba O Si Si O O O Ba O O O Ba Ba Ba Ba O O O Ba O Si Si O O O Ba O O O Ba Ba Ba Ba O O O Ba O Si Si O O O Ba O O O Ba Ba Ba Ba O O O Ba O Si Si O O O Ba O O O Ba Ba Ni Ni Ni Ni B B Ni Ni Ni Ni B B Ni Ni Ni Ni Ni Ni Ni Ni B B Ni Ni Ni Ni B B Ni Ni Ni Ni Ni Ni Ni Ni B B Ni Ni Ni Ni B B Ni Ni Ni Ni Ni Ni Ni Ni B B Ni Ni Ni Ni B B Ni Ni Ni Ni Ni Ni Ni Ni B B Ni Ni Ni Ni B B Ni Ni Ni Ni Ni Ni Ni Ni B B Ni Ni Ni Ni B B Ni Ni Ni Ni Ni Ni Ni Ni B B Ni Ni Ni Ni B B Ni Ni Ni Ni Ni Ni Ni Ni B B Ni Ni Ni Ni B B Ni Ni Ni Ni", "substrate_atoms": 90, "positions_from_the_learned_potential_A": [[4.02, 5.11, 7.3], [6.89, 0.66, 7.14], [4.86, 2.61, 7.34], [6.08, 6.34, 8.39], [6.07, 8.96, 8.24], [0.96, 7.55, 8.28], [3.69, 7.57, 8.41], [5.27, 7.68, 8.85], [5.23, 2.58, 8.91], [1.15, 0.05, 8.6], [1.86, 5.06, 8.55], [6.86, 2.46, 9.1], [1.88, 2.54, 9.18], [4.63, 3.93, 9.64], [4.53, 1.31, 9.67], [5.25, 7.79, 10.49], [6.91, 10.25, 10.76], [6.91, 5.06, 10.68], [3.13, 9.6, 10.53], [3.14, 5.84, 10.75], [0.89, 7.67, 10.92], [1.75, 1.25, 11.88], [1.76, 3.87, 11.87], [4.35, 2.55, 12.1], [7.04, 2.58, 12.29], [1.04, 2.56, 12.57], [1.04, 7.69, 12.57], [4.85, 5.13, 12.57], [4.85, -0.0, 12.57], [2.66, 7.69, 12.88], [5.32, 7.69, 13.09], [0.32, 9.01, 13.23], [0.32, 6.38, 13.23], [1.2, 2.56, 14.2], [2.77, 5.13, 14.46], [2.77, -0.0, 14.46], [6.58, 4.43, 14.46], [6.58, 0.7, 14.46], [4.34, 2.56, 14.72], [5.23, 6.38, 15.69], [5.23, 9.01, 15.69], [0.22, 7.69, 15.84], [2.89, 7.69, 16.05], [4.5, 7.69, 16.36], [4.5, 2.56, 16.36], [0.7, -0.0, 16.36], [0.7, 5.13, 16.36], [6.11, 2.56, 16.66], [1.17, 2.56, 16.87], [3.77, 3.88, 17.02], [3.77, 1.25, 17.02], [4.66, 7.69, 17.99], [6.23, -0.0, 18.25], [6.23, 5.13, 18.25], [2.42, 9.56, 18.25], [2.42, 5.83, 18.25], [0.19, 7.69, 18.51], [1.07, 1.25, 19.48], [1.07, 3.88, 19.48], [3.68, 2.56, 19.63], [6.34, 2.56, 19.84], [0.35, 2.57, 20.15], [0.35, 7.68, 20.15], [4.16, 5.09, 20.12], [4.22, 0.01, 20.07], [1.97, 7.68, 20.42], [4.67, 7.72, 20.66], [7.24, 8.97, 20.85], [7.22, 6.36, 20.77], [0.52, 2.6, 21.78], [2.02, 5.28, 22.13], [2.05, 10.2, 21.85], [5.91, 4.44, 21.95], [5.93, 0.68, 22.25], [3.57, 1.86, 22.68], [4.64, 6.51, 23.13], [4.48, 9.09, 23.38], [7.25, 7.8, 23.7], [2.24, 7.69, 23.57], [3.83, 7.69, 23.91], [3.93, 2.59, 24.09], [0.41, 0.08, 23.88], [7.51, 5.22, 23.81], [5.56, 2.72, 24.16], [0.63, 2.77, 24.5], [3.23, 4.05, 24.09], [3.3, 1.79, 25.4], [4.06, 7.57, 25.56], [5.35, 5.16, 25.26], [2.25, 9.75, 25.46], [0.61, 1.99, 40.86], [4.42, 4.45, 40.86], [2.86, 6.26, 40.71], [6.66, 5.31, 40.71], [0.35, 3.87, 40.41], [4.15, 2.57, 40.41], [2.36, 3.51, 40.16], [6.16, 2.93, 40.16], [1.07, 5.36, 39.34], [4.88, 6.21, 39.34], [3.16, 5.09, 39.11], [6.96, 6.48, 39.11], [0.57, 2.87, 38.64], [4.37, 3.57, 38.64], [2.73, 6.9, 38.29], [6.54, 4.66, 38.29], [6.01, 2.08, 37.44], [2.21, 4.36, 37.44], [0.55, 6.14, 37.09], [4.35, 5.43, 37.09], [5.58, 3.9, 36.73], [1.77, 2.54, 36.73], [0.08, 3.57, 36.39], [3.89, 2.87, 36.39], [6.34, 5.44, 35.7], [2.54, 6.13, 35.7], [0.85, 5.1, 35.36], [4.65, 6.46, 35.37], [5.88, 2.86, 35.01], [2.08, 3.58, 35.01], [0.43, 6.92, 34.64], [4.25, 4.64, 34.65], [3.68, 2.08, 33.78], [7.47, 4.36, 33.77], [5.84, 6.14, 33.41], [2.03, 5.42, 33.42], [3.27, 3.9, 33.06], [7.07, 2.54, 33.06], [5.37, 3.56, 32.72], [1.57, 2.87, 32.73], [4.02, 5.45, 32.01], [0.22, 6.13, 32.04], [6.14, 5.11, 31.7], [2.34, 6.47, 31.7], [3.56, 2.87, 31.35], [7.38, 3.58, 31.35], [5.7, 6.92, 30.97], [1.93, 4.66, 30.96], [1.39, 2.11, 30.18], [5.17, 4.34, 30.15], [3.53, 6.18, 29.71], [7.36, 5.44, 29.81], [0.95, 3.9, 29.33], [4.8, 2.52, 29.38], [3.05, 3.55, 29.06], [6.87, 2.75, 29.12], [1.76, 5.46, 28.28], [5.55, 6.0, 28.33], [3.75, 5.09, 28.05], [7.53, 6.37, 28.0], [1.27, 2.69, 27.75], [5.07, 3.63, 27.79], [3.5, 6.94, 27.32], [7.31, 4.48, 27.62], [0.61, 7.12, 40.86], [4.42, 9.58, 40.86], [2.86, 1.14, 40.71], [6.66, 0.18, 40.71], [0.35, 9.0, 40.41], [4.15, 7.7, 40.41], [2.36, 8.64, 40.16], [6.16, 8.06, 40.16], [1.07, 0.23, 39.34], [4.88, 1.08, 39.34], [3.16, 10.22, 39.11], [6.96, 1.35, 39.11], [0.57, 8.0, 38.64], [4.37, 8.69, 38.64], [2.73, 1.78, 38.29], [6.54, 9.79, 38.29], [6.01, 7.21, 37.44], [2.21, 9.49, 37.44], [0.55, 1.01, 37.09], [4.35, 0.3, 37.09], [5.58, 9.03, 36.73], [1.77, 7.67, 36.73], [0.08, 8.7, 36.39], [3.89, 8.0, 36.39], [6.34, 0.31, 35.7], [2.54, 1.0, 35.7], [0.85, 10.23, 35.36], [4.65, 1.33, 35.37], [5.88, 7.99, 35.01], [2.08, 8.71, 35.01], [0.43, 1.79, 34.64], [4.25, 9.77, 34.65], [3.68, 7.21, 33.78], [7.47, 9.49, 33.77], [5.84, 1.02, 33.41], [2.03, 0.29, 33.42], [3.27, 9.03, 33.06], [7.07, 7.67, 33.06], [5.37, 8.69, 32.72], [1.57, 8.0, 32.73], [4.03, 0.3, 32.0], [0.22, 0.99, 32.04], [6.13, 10.22, 31.67], [2.35, 1.32, 31.72], [3.55, 8.01, 31.33], [7.36, 8.69, 31.32], [5.72, 1.8, 31.02], [1.91, 9.78, 30.93], [1.37, 7.23, 30.15], [5.15, 9.47, 30.05], [3.55, 1.07, 29.74], [7.33, 0.31, 29.79], [0.91, 9.02, 29.28], [4.77, 7.65, 29.26], [3.02, 8.68, 29.01], [6.82, 7.89, 29.06], [1.75, 0.38, 28.38], [5.55, 0.96, 28.24], [3.8, 0.01, 28.12], [7.56, 1.28, 27.97], [1.21, 7.76, 27.71], [5.03, 8.81, 27.63], [3.49, 1.82, 27.29], [7.3, 9.65, 27.57]], "relaxed_positions_A": [[4.02, 5.11, 7.3], [6.89, 0.66, 7.14], [4.86, 2.61, 7.34], [6.08, 6.34, 8.39], [6.07, 8.96, 8.24], [0.96, 7.55, 8.28], [3.69, 7.57, 8.41], [5.27, 7.68, 8.85], [5.23, 2.58, 8.91], [1.15, 0.05, 8.6], [1.86, 5.06, 8.55], [6.86, 2.46, 9.1], [1.88, 2.54, 9.18], [4.63, 3.93, 9.64], [4.53, 1.31, 9.67], [5.25, 7.79, 10.49], [6.91, 10.25, 10.76], [6.91, 5.06, 10.68], [3.13, 9.6, 10.53], [3.14, 5.84, 10.75], [0.89, 7.67, 10.92], [1.75, 1.25, 11.88], [1.76, 3.87, 11.87], [4.35, 2.55, 12.1], [7.04, 2.58, 12.29], [1.04, 2.56, 12.57], [1.04, 7.69, 12.57], [4.85, 5.13, 12.57], [4.85, 0.0, 12.57], [2.66, 7.69, 12.88], [5.32, 7.69, 13.09], [0.32, 9.01, 13.23], [0.32, 6.38, 13.23], [1.2, 2.56, 14.2], [2.77, 5.13, 14.46], [2.77, 0.0, 14.46], [6.58, 4.43, 14.46], [6.58, 0.7, 14.46], [4.34, 2.56, 14.72], [5.23, 6.38, 15.69], [5.23, 9.01, 15.69], [0.22, 7.69, 15.84], [2.89, 7.69, 16.05], [4.5, 7.69, 16.36], [4.5, 2.56, 16.36], [0.7, 0.0, 16.36], [0.7, 5.13, 16.36], [6.11, 2.56, 16.66], [1.17, 2.56, 16.87], [3.77, 3.88, 17.02], [3.77, 1.25, 17.02], [4.66, 7.69, 17.99], [6.23, 0.0, 18.25], [6.23, 5.13, 18.25], [2.42, 9.56, 18.25], [2.42, 5.83, 18.25], [0.19, 7.69, 18.51], [1.07, 1.25, 19.48], [1.07, 3.88, 19.48], [3.68, 2.56, 19.63], [6.34, 2.56, 19.84], [0.35, 2.57, 20.15], [0.33, 7.67, 20.15], [4.14, 5.08, 20.14], [4.21, 0.01, 20.1], [1.95, 7.67, 20.43], [4.66, 7.72, 20.66], [7.22, 8.96, 20.85], [7.21, 6.35, 20.77], [0.52, 2.59, 21.78], [2.0, 5.29, 22.1], [1.99, 10.17, 21.81], [5.9, 4.42, 21.93], [5.9, 0.67, 22.25], [3.5, 1.71, 22.82], [4.63, 6.48, 23.12], [4.49, 9.05, 23.41], [7.24, 7.79, 23.69], [2.23, 7.68, 23.55], [3.82, 7.65, 23.89], [3.91, 2.58, 24.12], [0.42, 0.06, 23.91], [7.47, 5.2, 23.83], [5.54, 2.7, 24.16], [0.62, 2.75, 24.49], [3.24, 4.04, 24.03], [3.29, 1.89, 25.51], [4.03, 7.5, 25.55], [5.33, 5.13, 25.24], [2.37, 9.8, 25.37], [0.64, 2.02, 40.89], [4.44, 4.49, 40.89], [2.88, 6.3, 40.74], [6.68, 5.34, 40.74], [0.37, 3.91, 40.44], [4.17, 2.6, 40.44], [2.38, 3.54, 40.19], [6.18, 2.97, 40.19], [1.09, 5.39, 39.37], [4.9, 6.25, 39.37], [3.18, 5.12, 39.14], [6.98, 6.52, 39.14], [0.59, 2.91, 38.67], [4.39, 3.6, 38.67], [2.76, 6.94, 38.32], [6.56, 4.7, 38.32], [6.03, 2.12, 37.47], [2.23, 4.39, 37.47], [0.57, 6.17, 37.12], [4.37, 5.47, 37.12], [5.6, 3.93, 36.76], [1.79, 2.58, 36.76], [0.11, 3.6, 36.42], [3.91, 2.91, 36.42], [6.37, 5.48, 35.73], [2.56, 6.16, 35.72], [0.87, 5.14, 35.39], [4.67, 6.5, 35.39], [5.9, 2.89, 35.04], [2.1, 3.61, 35.04], [0.45, 6.95, 34.67], [4.27, 4.68, 34.68], [3.7, 2.12, 33.8], [7.49, 4.39, 33.8], [5.86, 6.18, 33.44], [2.05, 5.45, 33.44], [3.29, 3.94, 33.09], [7.09, 2.58, 33.08], [5.39, 3.6, 32.75], [1.59, 2.91, 32.76], [4.04, 5.47, 32.03], [0.24, 6.17, 32.06], [6.16, 5.15, 31.73], [2.37, 6.5, 31.74], [3.59, 2.9, 31.37], [7.4, 3.62, 31.37], [5.73, 6.96, 30.99], [1.95, 4.69, 30.98], [1.41, 2.13, 30.19], [5.21, 4.39, 30.16], [3.57, 6.23, 29.72], [7.39, 5.46, 29.82], [1.0, 3.94, 29.33], [4.84, 2.56, 29.39], [3.1, 3.6, 29.09], [6.92, 2.79, 29.14], [1.82, 5.49, 28.28], [5.6, 6.06, 28.35], [3.82, 5.13, 28.06], [7.59, 6.42, 28.01], [1.33, 2.73, 27.77], [5.14, 3.68, 27.8], [3.56, 6.98, 27.32], [7.37, 4.52, 27.62], [0.64, 7.15, 40.89], [4.44, 9.62, 40.89], [2.88, 1.17, 40.74], [6.68, 0.21, 40.74], [0.37, 9.03, 40.44], [4.17, 7.73, 40.44], [2.38, 8.67, 40.19], [6.18, 8.1, 40.19], [1.09, 0.26, 39.37], [4.9, 1.12, 39.37], [3.18, 10.25, 39.14], [6.98, 1.39, 39.14], [0.59, 8.04, 38.67], [4.39, 8.73, 38.67], [2.76, 1.81, 38.32], [6.56, 9.83, 38.32], [6.03, 7.25, 37.47], [2.23, 9.52, 37.47], [0.57, 1.04, 37.12], [4.37, 0.34, 37.12], [5.6, 9.06, 36.76], [1.79, 7.71, 36.76], [0.11, 8.73, 36.42], [3.91, 8.03, 36.42], [6.37, 0.35, 35.73], [2.56, 1.04, 35.72], [0.87, 10.26, 35.39], [4.67, 1.37, 35.39], [5.9, 8.02, 35.04], [2.1, 8.74, 35.04], [0.45, 1.83, 34.67], [4.27, 9.81, 34.68], [3.7, 7.24, 33.8], [7.49, 9.52, 33.8], [5.86, 1.05, 33.44], [2.05, 0.33, 33.44], [3.29, 9.06, 33.09], [7.09, 7.7, 33.08], [5.39, 8.72, 32.75], [1.59, 8.04, 32.76], [4.04, 0.33, 32.03], [0.24, 1.03, 32.06], [6.15, 10.26, 31.7], [2.37, 1.36, 31.75], [3.58, 8.04, 31.35], [7.39, 8.73, 31.35], [5.75, 1.83, 31.03], [1.93, 9.82, 30.96], [1.4, 7.25, 30.17], [5.19, 9.52, 30.08], [3.59, 1.1, 29.76], [7.36, 0.33, 29.8], [0.97, 9.06, 29.29], [4.82, 7.7, 29.29], [3.07, 8.72, 29.05], [6.88, 7.95, 29.08], [1.81, 0.39, 28.38], [5.61, 1.0, 28.24], [3.85, 0.03, 28.12], [7.63, 1.31, 28.01], [1.29, 7.82, 27.74], [5.11, 8.85, 27.66], [3.56, 1.88, 27.35], [7.35, 9.69, 27.55]], "largest_force_eV_per_A": 0.043}, "notes_on_the_results": {"warnings": ["Ba₃SiO₅'s bare levels, and so the dipole, are those of its partly filled plane, and may be far from a real surface's. So may the line-up, where the crystals hardly bond."]}, "run_times": ["structure search with the learned potential PET-MAD and D3 (218 atoms): 765 s on 16 vCPUs (AMD EPYC).", "r²SCAN+rVV10 potentials and edges of a bulk crystal in our DFT code (18 atoms): 9 s on 16 vCPUs (AMD EPYC).", "HSE06 band edges of a bulk crystal in our DFT code (18 atoms): 22 s on 16 vCPUs (Intel Xeon).", "r²SCAN+rVV10 relaxation of a slab in our DFT code, 7 runs (90 to 218 atoms): 102 to 1,338 s each on 16 vCPUs (AMD EPYC, Intel Xeon).", "r²SCAN+rVV10 single point of a slab in our DFT code, 3 runs (218 atoms): 348 to 570 s each on 60 vCPUs (Intel Xeon).", "r²SCAN+rVV10 single point of a slab in our DFT code, 4 runs (90 to 128 atoms): 125 to 354 s each on 16 vCPUs (AMD EPYC, Intel Xeon)."]}